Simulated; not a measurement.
{"property": "how strain changes a point defect's energies", "host": "zinc-blende GaAs", "formula": "GaAs", "defect": "an interstitial N", "symbol": "N_i", "method": "Plane-wave PAW DFT, in a supercell of 256 sites with one k-point away from Γ, Gaussian smearing of 0.01 eV and no symmetry, at 0 K and without vibrations, dispersion or spin–orbit coupling. Each charge starts from its own lowest site, structure and spin, which a search of many sites, rebonded shapes and random moves had found in r²SCAN and HSE06, without strain. Other low shapes or spins were tried again here, and any that came lower was taken. HSE06 relaxed the atoms to 0.005 eV/Å without strain, and to 0.01 at each strain of the series. DD-r²SCAN and r²SCAN each moved the atoms again, without strain. Each method has its own lattice and elastic constants, and its cutoff's middle is 510 eV in HSE06, 570 eV in DD-r²SCAN and 570 eV in r²SCAN. DD-r²SCAN is a dielectric-dependent global hybrid on r²SCAN, whose 8.6% of exact exchange is the inverse of r²SCAN's optical permittivity. G₀W₀ gives only the slope of the host's gap, on r²SCAN's orbitals and lattice and among 6×6×6 k-points, and warned that its gap or screening isn't converged. Each relaxed cell was searched for lower electronic states, with an open shell's net spin held. A strained one starts from the unstrained structure and magnetic order, so another form may come lower under strain. Dipoles come from the stress less the perfect supercell's, averaged over the defect's own symmetry. Charged formation energies have Kumagai and Oba's correction, with r²SCAN's static permittivity and its slope in the strain. Their dipoles take the band edge's own slope, in place of the program's estimated offset.", "known_error": "Against measurements, and as a share of their mean size, HSE06 missed the volumes of 12 dopants in Si, Ge, GaAs and diamond by 20% on average, the pressure shifts of 16 levels in Si, Ge, GaAs and InP by 19%, and the traceless dipoles of 6 defects in Si and diamond by 26%, with every clear sign right. Most of those levels' shifts are largely the band's own. No other host was checked, and so no oxide or nitride.", "definitions": "Strain and stress are positive in tension. The conventional cell's a lies along x and its b in the plane of x and y, and tensors are listed as xx, yy, zz, yz, xz and xy. The elastic dipole is minus the formation energy's slope in the strain, with the atoms' chemical potentials fixed. The relaxation volume is that energy's slope in the pressure, where 1 Å³ is 6.24 meV/GPa. It's the crystal's change of volume at a fixed number of sites. An atom's listed neighbours are only its nearest, and may leave out bonds that are over about a tenth longer. A charged defect's values depend on where its electrons go, and have the Fermi level tied to the valence band's top unless they name the conduction band. Where a strain splits either edge, dipoles and slopes take its mean, while the series takes the highest valence state and the lowest conduction one. Under biaxial strain the crystal is a film on the named plane with a free face, and under uniaxial stress a bar along the named direction with free sides, both by linear elasticity. Slopes are for the printed orientation under each equivalent plane or direction. The series takes at each sign the one that lowers the energy most, as if the defect could turn. Each charge is oriented and turned by itself, so the difference of two charges' printed slopes needn't be a level's.", "notes": ["At the charge +1: Another spin lay close in the search, so the spin is uncertain."], "host_crystal": {"space_group": "F-43m", "a_b_c_Å": {"HSE06": [5.683, 5.683, 5.683], "DD-r²SCAN": [5.658, 5.658, 5.658], "r²SCAN": [5.668, 5.668, 5.668]}, "volume_per_atom_Å3": {"HSE06": 22.95, "DD-r²SCAN": 22.64, "r²SCAN": 22.76}, "bulk_modulus_GPa": {"HSE06": 72, "DD-r²SCAN": 75, "r²SCAN": 72}, "elastic_constants_in_HSE06_GPa": {"C11": 117, "C12": 50, "C44": 60}, "band_gap_eV": {"HSE06": 1.29, "DD-r²SCAN": 1.4, "r²SCAN": 0.96}, "gap_under_pressure_meV_per_GPa": {"HSE06": 118.0, "DD-r²SCAN": 113.3, "r²SCAN": 110.7, "G₀W₀": 123.9}, "dipole_to_add_per_unit_charge_for_the_conduction_band_in_HSE06_eV": [8.5, 8.5, 8.5, 0.0, 0.0, 0.0]}, "states": [{"charge": 1, "net_spin_μB": 0, "structure_in_HSE06": {"point_group_within_0.04_Å": "mm2", "in_words": "One N has 1 Ga at 1.84 Å and 2 As at 1.87 Å, and lies 1.06 Å from a site of Ga, which in the perfect crystal has 4 neighbours at a mean 2.46 Å. One Ga has 1 N at 1.84 Å and 2 As at 2.36 Å, and lies 0.77 Å from a site of Ga, which in the perfect crystal has 4 neighbours at a mean 2.46 Å. The host's other largest moves are As by 0.38 Å, As by 0.38 Å, As by 0.30 Å and As by 0.30 Å.", "nearest_atoms_Å": ["N 0.92 0.00 0.00", "Ga -0.92 0.00 0.00", "As 1.56 1.24 -1.24", "As 1.56 -1.24 1.24", "As -1.81 -1.54 -1.54", "As -1.81 1.54 1.54"]}, "Bader_charges_and_volumes_in_HSE06": "N -1.54 e and 15.7 Å³; Ga +1.04 e and 16.0 Å³; the perfect host's As -0.81 e and 29.4 Å³; the perfect host's Ga +0.81 e and 16.5 Å³", "elastic_dipole_eV": {"HSE06": [13.8, 1.4, 1.4, 6.2, 0.0, 0.0], "DD-r²SCAN": [14.1, 1.7, 1.7, 6.2, 0.3, 0.3], "r²SCAN": [13.6, 1.8, 1.8, 5.9, -0.3, -0.3]}, "relaxation_volume_Å3": {"HSE06": 12.3, "DD-r²SCAN": 12.4, "r²SCAN": 12.7}, "relaxation_volume_with_the_Fermi_level_at_the_conduction_band_Å3": {"HSE06": 31.2, "DD-r²SCAN": 30.6, "r²SCAN": 30.4}, "slopes_of_the_formation_energy": {"meV_per_%_of_biaxial_strain": {"(0 0 1), (0 1 0)": {"HSE06": -140, "DD-r²SCAN": -143, "r²SCAN": -139}, "(1 0 0)": {"HSE06": 89, "DD-r²SCAN": 87, "r²SCAN": 81}}, "meV_per_%_of_strain_under_uniaxial_stress": {"[1 1 0], [1 -1 0], [1 0 -1], [1 0 1]": {"HSE06": -69, "DD-r²SCAN": -70, "r²SCAN": -68}, "[0 1 1]": {"HSE06": -20, "DD-r²SCAN": -20, "r²SCAN": -20}, "[0 1 -1]": {"HSE06": 107, "DD-r²SCAN": 106, "r²SCAN": 100}}}}, {"charge": 0, "net_spin_μB": 1, "structure_in_HSE06": {"point_group_within_0.04_Å": "mm2", "in_words": "One N lies between the sites, with 1 As at 1.78 Å and 2 Ga at 1.90 Å. One As has 1 N at 1.78 Å and 2 Ga at 2.42 Å, and lies 0.72 Å from a site of As, which in the perfect crystal has 4 neighbours at a mean 2.46 Å. The host's other largest moves are Ga by 0.34 Å, Ga by 0.34 Å, Ga by 0.33 Å and Ga by 0.33 Å. The largest moments, in μB, are 0.58 on As.", "nearest_atoms_Å": ["As 0.89 0.00 0.00", "N -0.89 0.00 0.00", "Ga -1.52 1.27 -1.27", "Ga -1.52 -1.27 1.27", "Ga 1.84 -1.57 -1.57", "Ga 1.84 1.57 1.57"]}, "Bader_charges_and_volumes_in_HSE06": "N -1.57 e and 16.4 Å³; As +0.18 e and 24.4 Å³", "elastic_dipole_eV": {"HSE06": [11.7, 1.6, 1.6, 4.9, 0.0, 0.0], "DD-r²SCAN": [12.1, 1.8, 1.8, 4.9, 0.0, 0.0], "r²SCAN": [11.8, 1.8, 1.8, 4.8, 0.0, 0.0]}, "relaxation_volume_Å3": {"HSE06": 11.0, "DD-r²SCAN": 11.2, "r²SCAN": 11.3}, "slopes_of_the_formation_energy": {"meV_per_%_of_biaxial_strain": {"(0 0 1), (0 1 0)": {"HSE06": -119, "DD-r²SCAN": -123, "r²SCAN": -121}, "(1 0 0)": {"HSE06": 67, "DD-r²SCAN": 68, "r²SCAN": 65}}, "meV_per_%_of_strain_under_uniaxial_stress": {"[1 1 0], [1 -1 0], [1 0 -1], [1 0 1]": {"HSE06": -58, "DD-r²SCAN": -61, "r²SCAN": -59}, "[0 1 1]": {"HSE06": -17, "DD-r²SCAN": -16, "r²SCAN": -17}, "[0 1 -1]": {"HSE06": 83, "DD-r²SCAN": 83, "r²SCAN": 81}}}}, {"charge": -1, "net_spin_μB": 0, "structure_in_HSE06": {"point_group_within_0.04_Å": "m", "in_words": "One N has 1 As at 1.84 Å and 2 Ga at 1.86 to 1.89 Å, and lies 1.08 Å from a site of As, which in the perfect crystal has 4 neighbours at a mean 2.46 Å. One As has 1 N at 1.84 Å and 2 Ga at 2.37 Å, and lies 0.86 Å from a site of As, which in the perfect crystal has 4 neighbours at a mean 2.46 Å. The host's other largest moves are Ga by 0.40 Å and Ga by 0.31 Å.", "nearest_atoms_Å": ["As 0.88 -0.19 0.19", "N -0.88 0.19 -0.19", "Ga -1.41 1.45 -1.45", "Ga -1.54 -1.06 1.06", "Ga 1.85 -1.23 -1.71", "Ga 1.85 1.71 1.23"]}, "Bader_charges_and_volumes_in_HSE06": "N -1.57 e and 16.4 Å³; As -0.04 e and 24.0 Å³", "elastic_dipole_eV": {"HSE06": [11.1, 1.6, 1.6, 2.5, -1.0, 1.0], "DD-r²SCAN": [11.3, 1.9, 1.9, 2.3, -0.9, 0.9], "r²SCAN": [11.1, 1.9, 1.9, 2.2, -0.9, 0.9]}, "relaxation_volume_Å3": {"HSE06": 10.6, "DD-r²SCAN": 10.7, "r²SCAN": 11.0}, "relaxation_volume_with_the_Fermi_level_at_the_conduction_band_Å3": {"HSE06": -8.3, "DD-r²SCAN": -7.4, "r²SCAN": -6.8}, "slopes_of_the_formation_energy": {"meV_per_%_of_biaxial_strain": {"(0 0 1), (0 1 0)": {"HSE06": -113, "DD-r²SCAN": -116, "r²SCAN": -114}, "(1 0 0)": {"HSE06": 63, "DD-r²SCAN": 59, "r²SCAN": 57}}, "meV_per_%_of_strain_under_uniaxial_stress": {"[1 1 0], [1 0 -1]": {"HSE06": -66, "DD-r²SCAN": -66, "r²SCAN": -65}, "[1 -1 0], [1 0 1]": {"HSE06": -45, "DD-r²SCAN": -48, "r²SCAN": -47}, "[0 1 1]": {"HSE06": 5, "DD-r²SCAN": 5, "r²SCAN": 5}, "[0 1 -1]": {"HSE06": 57, "DD-r²SCAN": 52, "r²SCAN": 51}}}}], "levels": [{"transition": "(+1/0)", "notes": ["In DD-r²SCAN and r²SCAN it lies outside the gap."], "above_the_valence_band_eV": {"HSE06": 0.06, "DD-r²SCAN": -0.08, "r²SCAN": -0.25}, "growth_of_its_distance_from_the_valence_band_meV_per_GPa": {"HSE06": -8, "DD-r²SCAN": -8, "r²SCAN": -8}, "growth_of_its_distance_from_the_conduction_band_meV_per_GPa": {"HSE06": 126, "DD-r²SCAN": 121, "r²SCAN": 119}}, {"transition": "(0/-1)", "above_the_valence_band_eV": {"HSE06": 0.92, "DD-r²SCAN": 0.94, "r²SCAN": 0.71}, "growth_of_its_distance_from_the_valence_band_meV_per_GPa": {"HSE06": -3, "DD-r²SCAN": -3, "r²SCAN": -2}, "growth_of_its_distance_from_the_conduction_band_meV_per_GPa": {"HSE06": 121, "DD-r²SCAN": 116, "r²SCAN": 113}}], "agreement_of_the_methods": "Each of the defect's volumes and slopes has 3 methods. Of the 23 that aren't close to zero, they agree on every sign, and their range is a median 4% of the largest size. They agree on the order of the charges' volumes.", "series_in_HSE06": {"hydrostatic_pressure": {"volume_change_%": [-1.5, 0.0, 1.5], "pressure_GPa": [1.12, 0.0, -1.04], "band_gap_eV": [1.413, 1.285, 1.158], "charge_+1": {"change_in_formation_energy_meV": [84, 0, -82], "the_same_at_the_conduction_band_meV": [212, 0, -209], "mean_distance_from_N_to_its_1_nearest_Ga_Å": [1.836, 1.839, 1.842]}, "charge_0": {"change_in_formation_energy_meV": [75, 0, -73], "mean_distance_from_N_to_its_1_nearest_As_Å": [1.781, 1.783, 1.786]}, "charge_-1": {"change_in_formation_energy_meV": [71, 0, -71], "mean_distance_from_N_to_its_1_nearest_As_Å": [1.834, 1.837, 1.839]}, "(+1/0)_above_the_valence_band_eV": [0.056, 0.065, 0.074], "(0/-1)_above_the_valence_band_eV": [0.92, 0.925, 0.927]}, "biaxial_strain_on_(0 0 1)_unless_another_is_named": {"strain_%": [-2.0, -1.0, 0.0, 1.0, 2.0], "stress_GPa": [-2.67, -1.29, 0.0, 1.2, 2.32], "volume_change_per_unit_strain": 1.15, "band_gap_eV": [1.393, 1.343, 1.285, 1.115, 0.947], "rise_of_the_valence_top_beyond_its_mean_slope_meV": [83, 39, 0, 72, 139], "what_spin–orbit_coupling_would_add_to_that_rise_meV": [1, 0, 0, -30, -49], "charge_+1": {"plane": ["(1 0 0)", "(1 0 0)", null, "(0 0 1)", "(0 0 1)"], "change_in_formation_energy_meV": [-110, -54, 0, -70, -145], "the_same_at_the_conduction_band_meV": [-3, 4, 0, -240, -483], "mean_distance_from_N_to_its_1_nearest_Ga_Å": [1.839, 1.839, 1.839, 1.842, 1.844]}, "charge_0": {"plane": ["(1 0 0)", "(1 0 0)", null, "(0 0 1)", "(0 0 1)"], "change_in_formation_energy_meV": [-149, -71, 0, -121, -246], "mean_distance_from_N_to_its_1_nearest_As_Å": [1.778, 1.781, 1.783, 1.785, 1.786]}, "charge_-1": {"plane": ["(1 0 0)", "(1 0 0)", null, "(0 0 1)", "(0 0 1)"], "change_in_formation_energy_meV": [-239, -110, 0, -187, -373], "mean_distance_from_N_to_its_1_nearest_As_Å": [1.829, 1.833, 1.837, 1.837, 1.838]}, "(+1/0)_above_the_valence_band_eV": [0.026, 0.048, 0.065, 0.013, -0.036], "notes": ["At +2%, (+1/0) lies in the valence band, so the charge +1 isn't stable in the gap there, though the supercell holds it."], "(0/-1)_above_the_valence_band_eV": [0.835, 0.886, 0.925, 0.859, 0.797]}, "uniaxial_stress_along_[1 1 0]_unless_another_is_named": {"strain_%": [-1.0, 0.0, 1.0], "stress_GPa": [-1.25, 0.0, 1.19], "volume_change_per_unit_strain": 0.56, "band_gap_eV": [1.271, 1.285, 1.201], "rise_of_the_valence_top_beyond_its_mean_slope_meV": [60, 0, 34], "what_spin–orbit_coupling_would_add_to_that_rise_meV": [-25, 0, -7], "charge_+1": {"direction": ["[0 1 -1]", null, "[1 1 0]"], "change_in_formation_energy_meV": [-51, 0, -37], "the_same_at_the_conduction_band_meV": [-65, 0, -121], "mean_distance_from_N_to_its_1_nearest_Ga_Å": [1.839, 1.839, 1.841]}, "charge_0": {"direction": ["[0 1 -1]", null, "[1 1 0]"], "change_in_formation_energy_meV": [-85, 0, -59], "mean_distance_from_N_to_its_1_nearest_As_Å": [1.781, 1.783, 1.784]}, "charge_-1": {"direction": ["[0 1 -1]", null, "[1 1 0]"], "change_in_formation_energy_meV": [-123, 0, -103], "mean_distance_from_N_to_its_1_nearest_As_Å": [1.834, 1.837, 1.837]}, "(+1/0)_above_the_valence_band_eV": [0.031, 0.065, 0.042], "(0/-1)_above_the_valence_band_eV": [0.887, 0.925, 0.881]}}, "run_times": ["r²SCAN relaxation and search for lower states of the perfect supercell, in the DFT code (256 atoms): 332 s on 32 vCPUs (AMD EPYC).", "r²SCAN relaxation, in the DFT code, 2 runs (257 atoms): 261 to 1,008 s each on 32 vCPUs (AMD EPYC, Intel Xeon).", "HSE06 relaxation and search for lower states of the perfect supercell, in the DFT code (256 atoms): 126 s on one H200.", "HSE06 relaxation, in the DFT code, 2 runs (257 atoms): 35 to 80 s each on one H100.", "HSE06 relaxation and search for lower states, in the DFT code, 3 runs (257 atoms): 142 to 161 s each on one H100.", "HSE06 relaxations and searches for lower states under strain of the perfect supercell, in the DFT code (256 atoms): 252 s on one H100.", "HSE06 relaxations and searches for lower states under strain of the perfect supercell, in the DFT code, 4 runs (256 atoms): 242 to 463 s each on one H200.", "HSE06 relaxations and searches for lower states under strain, in the DFT code, 3 runs (257 atoms): 1,091 to 1,189 s each on one H100.", "DD-r²SCAN relaxation and search for lower states of the perfect supercell, in the DFT code (256 atoms): 180 s on one H100.", "DD-r²SCAN relaxation and search for lower states, in the DFT code, 3 runs (257 atoms): 186 to 225 s each on one H100.", "r²SCAN relaxation and search for lower states, in the DFT code, 3 runs (257 atoms): 759 to 3,127 s each on 32 vCPUs (AMD EPYC, Intel Xeon)."]}